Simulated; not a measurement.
{"property": "nucleation of a metal on a surface: a small cluster, flat against heaped", "metal": "In", "atoms": 3, "substrate": "bare GaAs(110)", "series": ["In clusters on bare GaAs(110), by the number of atoms", "Clusters of 3 atoms on bare GaAs(110), by the metal", "Clusters of 3 In atoms, by the substrate"], "slab": "The slab was cut from the bulk crystal, with 5 atomic layers and a bare, relaxed back. The lowest 2 are held. Its cell has 60 atoms.", "method": "Plane-wave PAW DFT, with a dipole correction, a 2×2 k-mesh shifted off Γ and 0.03 eV of Gaussian smearing, from which the energies are extrapolated to none. r²SCAN+rVV10 (cutoff 450 eV) chose the structures. PBEsol (420 eV) and rev-vdW-DF2 (420 eV) relaxed those again wherever they give a value, with no wider search. All are on r²SCAN+rVV10's lattice. In the DFT code each final energy had a search for lower electronic states with collinear spins, which doesn't try every magnetic order. There is no spin–orbit, zero-point or thermal term, and no vibrations were calculated. The free atom is in each method's lowest state, which needn't be the real atom's.", "search": "The learned potentials PET-MAD-S v1.6.0 and PET-OMat-S v1.0.0 (with D3) and a third one relaxed 390 random, grown and altered starts, and any that split or came within 4.3 Å of its periodic image was dropped. r²SCAN+rVV10 at 450 eV on a 1×1 k-mesh shifted off Γ began to relax 10 of their low structures, and went on with 3, of which 2 had the full settings. A potential also chose some of the relaxations' steps, but every structure here ends on DFT's own forces (at most 0.06 eV/Å, or 0.08 in the other relaxed methods).", "definitions": "A cluster is heaped if an atom sits on top of others, or stands over 1.2 Å above one and clearly further from the slab, so an upright one counts. Any other is called flat, and can be tilted, puckered or even three-dimensional. Either may be a saddle. One under which a bond of the slab has parted counts apart, as reacted. Reactions, alloying and defects weren't searched for. But for their difference, the energies are of the lower of flat and heaped, and a positive binding is a gain.", "known_errors": "This method missed our own marks against measurements. In r²SCAN+rVV10, dimers' binding on metals had a median error of 47% (0.09 eV; always guessing the measured median gives 34%), too strong in 6 of 14, with the right sign in 10 of 11 changes over 0.1 eV. Lone atoms' binding, nearly all on metals, had a median error of 26% (0.53 eV; always guessing the measured median gives 15%), too strong in 21 of 26, with the right sign in 48 of 62 changes over 0.1 eV. Whether the flat cluster of six is the lower gave the observed wetting in 50 of 59 pairs, and wrongly said 'wets' in 9 and 'does not wet' in 0, while guessing that metals alone are wetted gets 50. No nitride, silica or passivated face was among these. A search of twice the effort from another seed, on 25 random pairs of this sort, ended over 0.1 eV lower for 8 of 129 structures and as much higher for 1 (by at most 1.2 eV, or 11% of that one's binding against free atoms). It found 6 forms that the first hadn't, and missed 3. With a denser mesh (and a metal one layer thicker) or a wider sheet, the binding per atom of 12 clusters of four against free atoms moved by at most 0.09 eV (2%). Heaped less flat moved by at most 0.11 eV (10% of its mean size), but for one case whose new search missed the lowest heap, by 2.0 eV.", "doubts": ["Some of these results are doubtful; see the notes after them."], "note": "Its flat form's atoms differ in height by 1.5 Å, so that form isn't a level layer.", "energies_eV": {"binding per atom, against lone adatoms": {"r²SCAN+rVV10": 0.23, "PBEsol": 0.27, "rev-vdW-DF2": 0.2}, "binding of the last atom, against a lone adatom": {"r²SCAN+rVV10": 0.43, "PBEsol": 0.43, "rev-vdW-DF2": 0.28}, "binding per atom, against free atoms": {"r²SCAN+rVV10": 2.3, "PBEsol": 2.34, "rev-vdW-DF2": 2.11}}, "agreement_on_the_sign": {"binding per atom, against lone adatoms": "all 3 methods agree"}, "forms_not_found": {"heaped": "Of the heaped structures that r²SCAN+rVV10 followed, 1 became flat."}, "structures_in_r²SCAN+rVV10": {"surface_cell_ang": [[11.98, 0.0], [0.0, 11.3]], "flat": {"shape": "planar", "raised_atoms": 0, "distances_between_neighbours_ang": [3.01, 3.06], "each_atom's_nearest_in_the_slab_ang": ["Ga 2.78, As 2.97, As 3.01", "Ga 3.03, As 3.04", "Ga 2.79, As 2.83, Ga 2.93"], "heights_over_the_clean_slab's_highest_atom_but_H_ang": [1.24, 2.48, 1.0], "largest_move_of_a_slab_atom_but_H_ang": 0.53, "bader_charge_e": 0.98, "atoms'_Hirshfeld_moments_muB": [0.2, 0.2, 0.1], "moment_of_the_cell_muB": 1.0, "highest_filled_and_lowest_empty_level_on_the_mesh_from_the_vacuum_eV": [-4.27, -3.85], "binding_within_the_cluster_lifted_off_and_frozen_eV": 2.86, "binding_of_that_frozen_cluster_to_the_slab_eV": 4.03, "distance_to_its_periodic_image_ang": 6.7, "atoms_from_its_middle_ang": ["In 1.00 2.52 -0.33", "In 0.17 -0.10 0.91", "In -1.17 -2.42 -0.57"], "nearest_slab_atoms_ang": ["Ga 1.08 4.85 -1.84", "Ga -3.01 -0.75 -1.81", "As -0.99 -5.03 -1.68", "Ga 0.89 -0.83 -1.94", "As 2.86 0.62 -1.64", "As -1.01 0.79 -1.75"]}}, "lone_adatom": {"binding_against_the_free_atom_eV": {"r²SCAN+rVV10": 2.07, "PBEsol": 2.08, "rev-vdW-DF2": 1.91}, "in_r²SCAN+rVV10": {"each_atom's_nearest_in_the_slab_ang": ["Ga 2.87, As 3.09, As 3.11"], "heights_over_the_clean_slab's_highest_atom_but_H_ang": [1.41], "largest_move_of_a_slab_atom_but_H_ang": 0.46, "bader_charge_e": 0.41, "atoms'_Hirshfeld_moments_muB": [0.4], "moment_of_the_cell_muB": 1.0, "highest_filled_and_lowest_empty_level_on_the_mesh_from_the_vacuum_eV": [-4.45, -3.71]}}, "free_atom's_unpaired_electrons": {"r²SCAN+rVV10": 1.0, "PBEsol": 1.0, "rev-vdW-DF2": 1.0, "HSE06+D3(BJ)": 1.0}, "clean_slab_in_r²SCAN+rVV10": {"band_edges_from_the_vacuum_on_a_2x2_mesh_through_Gamma_eV": [-5.17, -4.16]}, "other_runs": "Those of the lone adatom, the clean slab and the other references are in this pair's record of two atoms, and each smaller cluster's in its own.", "notes_on_the_results": {"doubts": ["The program questioned the state or energy of the lone adatom in HSE06+D3(BJ) (dispersion_reference_change)."]}, "run_times": ["relaxations with a learned potential, and not DFT, 3 runs (63 atoms): 1 to 15 s each on one shared H100.", "search for a cluster's structures on the learned potential PET-MAD-S v1.6.0 (63 atoms): 196 s on 8 vCPUs (Intel Xeon).", "search for a cluster's structures on the learned potential PET-OMat-S v1.0.0 (63 atoms): 259 s on 8 vCPUs (Intel Xeon).", "r²SCAN+rVV10 points of a first look at a cluster, in the DFT code, 7 runs (63 atoms): 83 to 367 s each on 8 vCPUs (AMD EPYC, AMD EPYC 9755, Intel Xeon).", "r²SCAN+rVV10 points of a first look at a cluster (first steps chosen on PET-MAD-S v1.6.0, corrected to them), in the DFT code, 2 runs (63 atoms): 147 to 150 s each on 8 vCPUs (AMD EPYC 9755).", "r²SCAN+rVV10 points of a first look at a cluster (first steps chosen on PET-OMat-S v1.0.0, corrected to them), in the DFT code (63 atoms): 133 s on 8 vCPUs (AMD EPYC 9755).", "r²SCAN+rVV10 points that relax a cluster (first steps chosen on PET-MAD-S v1.6.0, corrected to them), in the DFT code, 2 runs (63 atoms): 102 to 236 s each on 8 vCPUs (AMD EPYC, Intel Xeon).", "r²SCAN+rVV10 points that relax a cluster, with the search for lower states (first steps chosen on PET-MAD-S v1.6.0, corrected to them), in the DFT code, 2 runs (63 atoms): 542 to 2,030 s each on 16 vCPUs (AMD EPYC, Intel Xeon).", "PBEsol points that relax a cluster, with the search for lower states (first steps chosen on PET-MAD-S v1.6.0, corrected to them), in the DFT code (63 atoms): 423 s on 16 vCPUs (Intel Xeon).", "rev-vdW-DF2 points that relax a cluster, with the search for lower states (first steps chosen on PET-MAD-S v1.6.0, corrected to them), in the DFT code (63 atoms): 792 s on 16 vCPUs (Intel Xeon).", "r²SCAN+rVV10 single points of a cluster lifted off its slab, with the search for lower states, in the DFT code (3 atoms): 183 s on 8 vCPUs (Intel Xeon)."]}